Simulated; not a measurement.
{"series": "added HX (8.4 per nm², or 3/2 for each (1×1) cell of the unreconstructed face), on bare rutile GeO₂(110)", "what_changes": "the halogen X", "about": "These values are gathered from the members' own records, and the series may have further members that aren't given here. A pair of members is compared in the methods that have both. The methods disagree on it if two put it in opposite orders, each by more than any stated margin, and it's otherwise too close to tell if one is within that margin. Signs are counted likewise. A percentage is null where the mean size is within the margin. Agreement between methods doesn't show that they're right.", "quantities": [{"quantity": "the mean energy of HX(g) → HX(surface, split or whole), in eV", "methods_and_checks": ["r²SCAN+rVV10, on the lowest structures that a search on learned potentials and DFT's relaxations found. A mean or a change counts from the starting surface. RPBE, rev-vdW-DF2 and HSE06 are single points on the r²SCAN+rVV10 structures and lattice, and of those only rev-vdW-DF2 has dispersion. The cell keeps the untreated lattice, so a modified layer can be strained. Energies have no zero-point, thermal or spin–orbit terms, and none is a barrier. These values haven't been checked against measurements."], "members": [{"member": "F", "note": "The added atoms lie on the surface, and break none of its back bonds. Still whole: 3 of the 9 HF.", "r²SCAN+rVV10": -1.36, "RPBE": -0.65, "rev-vdW-DF2": -1.11, "HSE06": -1.08}, {"member": "Cl", "note": "The added atoms lie on the surface, and break none of its back bonds. Still whole: 3 of the 9 HCl.", "r²SCAN+rVV10": -0.96, "RPBE": -0.21, "rev-vdW-DF2": -0.8, "HSE06": -0.65}, {"member": "Br", "note": "Back bonds broken in the cell: 15. Added atoms that lie beneath a neighbour, other than H on N, O or a halogen: 0. Atoms other than H, N, O, S and halogens that lie over 1.2 Å from the starting places that they best match: 3 Ge (up to 4.5 Å; 3 lifted by over 1.5 Å, and at most 3.3). Still whole: 0 of the 9 HBr. New bonds among the surface's own atoms: 3 Ge–O.", "r²SCAN+rVV10": -0.95, "RPBE": -0.45, "rev-vdW-DF2": -0.86, "HSE06": -0.72}], "agreement": {"margin": 0.03, "all methods": {"on_each_member's_sign": {"agree": 3, "disagree": 0}, "on_each_pair's_order": {"agree": 2, "disagree": 0, "too_close_to_tell": 1}}, "RPBE against r²SCAN+rVV10": {"on_each_member's_sign": {"agree": 3, "disagree": 0}, "on_each_pair's_order": {"agree": 2, "disagree": 0, "too_close_to_tell": 1}, "mean_difference": 0.653, "mean_absolute_difference_as_percent_of_the_mean_size": 59.9, "mean_absolute_difference_in_changes_between_members_as_percent_of_their_mean_size": 61.0}, "rev-vdW-DF2 against r²SCAN+rVV10": {"on_each_member's_sign": {"agree": 3, "disagree": 0}, "on_each_pair's_order": {"agree": 2, "disagree": 0, "too_close_to_tell": 1}, "mean_difference": 0.167, "mean_absolute_difference_as_percent_of_the_mean_size": 15.3, "mean_absolute_difference_in_changes_between_members_as_percent_of_their_mean_size": 39.0}, "HSE06 against r²SCAN+rVV10": {"on_each_member's_sign": {"agree": 3, "disagree": 0}, "on_each_pair's_order": {"agree": 2, "disagree": 0, "too_close_to_tell": 1}, "mean_difference": 0.273, "mean_absolute_difference_as_percent_of_the_mean_size": 25.1, "mean_absolute_difference_in_changes_between_members_as_percent_of_their_mean_size": 19.5}}}, {"quantity": "the rise of the vacuum level over the slab's inside, in eV", "methods_and_checks": [{"for": ["F", "Cl"], "about": "r²SCAN+rVV10, on the lowest structures that a search on learned potentials and DFT's relaxations found. A mean or a change counts from the starting surface. RPBE, rev-vdW-DF2 and HSE06 are single points on the r²SCAN+rVV10 structures and lattice, and of those only rev-vdW-DF2 has dispersion. The cell keeps the untreated lattice, so a modified layer can be strained. Energies have no zero-point, thermal or spin–orbit terms, and none is a barrier. These values haven't been checked against measurements."}, {"for": ["Br"], "about": "r²SCAN+rVV10, on the lowest structures that a search on learned potentials and DFT's relaxations found. A mean or a change counts from the starting surface. RPBE, rev-vdW-DF2 and HSE06 are single points on the r²SCAN+rVV10 structures and lattice, and of those only rev-vdW-DF2 has dispersion. The cell keeps the untreated lattice, so a modified layer can be strained. Energies have no zero-point, thermal or spin–orbit terms, and none is a barrier. These values haven't been checked against measurements. A rebuilt layer's shift of levels depends on the structure that its search ended in, which all the methods share. In 76 such layers a second search moved it by a mean 22% (0.24 eV) in r²SCAN+rVV10, and by up to 2 eV, with a change of sign. It moved 78 plain overlayers' shifts by a mean 4%, and seven of those by 0.05 to 0.5 eV."}], "members": [{"member": "F", "r²SCAN+rVV10": -0.03, "RPBE": 0.05, "rev-vdW-DF2": -0.01, "HSE06": 0.01}, {"member": "Cl", "r²SCAN+rVV10": 0.35, "RPBE": 0.45, "rev-vdW-DF2": 0.3, "HSE06": 0.36}, {"member": "Br", "r²SCAN+rVV10": -1.52, "RPBE": -1.41, "rev-vdW-DF2": -1.49, "HSE06": -1.55}], "agreement": {"margin": 0.03, "all methods": {"on_each_member's_sign": {"agree": 2, "disagree": 0, "too_close_to_tell": 1}, "on_each_pair's_order": {"agree": 3, "disagree": 0}}, "RPBE against r²SCAN+rVV10": {"on_each_member's_sign": {"agree": 2, "disagree": 0, "too_close_to_tell": 1}, "on_each_pair's_order": {"agree": 3, "disagree": 0}, "mean_difference": 0.0967, "mean_absolute_difference_as_percent_of_the_mean_size": 15.3, "mean_absolute_difference_in_changes_between_members_as_percent_of_their_mean_size": 1.6}, "rev-vdW-DF2 against r²SCAN+rVV10": {"on_each_member's_sign": {"agree": 2, "disagree": 0, "too_close_to_tell": 1}, "on_each_pair's_order": {"agree": 3, "disagree": 0}, "mean_difference": 0.0, "mean_absolute_difference_as_percent_of_the_mean_size": 5.3, "mean_absolute_difference_in_changes_between_members_as_percent_of_their_mean_size": 4.3}, "HSE06 against r²SCAN+rVV10": {"on_each_member's_sign": {"agree": 2, "disagree": 0, "too_close_to_tell": 1}, "on_each_pair's_order": {"agree": 3, "disagree": 0}, "mean_difference": 0.00667, "mean_absolute_difference_as_percent_of_the_mean_size": 4.2, "mean_absolute_difference_in_changes_between_members_as_percent_of_their_mean_size": 3.7}}}, {"quantity": "the energy to take off GeX₄(g), in eV", "methods_and_checks": ["r²SCAN+rVV10. Each value is one local removal from the lowest structure that a search found, with ligands from within 5 Å. What stays behind was only relaxed, so a value is an upper bound, and can jump by several eV between members with the atom that was within reach and how well its hole heals. All the methods share those structures, so their agreement doesn't make such a jump a trend in etching. None has been checked against a measurement. RPBE, rev-vdW-DF2 and HSE06 are single points on the r²SCAN+rVV10 structures and lattice, and of those only rev-vdW-DF2 has dispersion. The cell keeps the untreated lattice, so a modified layer can be strained. Energies have no zero-point, thermal or spin–orbit terms, and none is a barrier."], "members": [{"member": "F", "note": "Bonds cut: 5 Ge–O, 2 F–H and 1 Ge–F. It had 1 of its 4 ligands, and took 3 from other atoms.", "r²SCAN+rVV10": 3.33, "RPBE": 0.67, "rev-vdW-DF2": 2.59, "HSE06": 2.34}, {"member": "Cl", "note": "Bonds cut: 6 Ge–O, 2 Ge–Cl and 1 Cl–H. It had none of its 4 ligands, and took 4 from other atoms.", "r²SCAN+rVV10": 1.25, "RPBE": -2.1, "rev-vdW-DF2": 0.62, "HSE06": -0.21}, {"member": "Br", "note": "Bonds cut: 1 Ge–O and 1 Ge–Br. It had 3 of its 4 ligands, and took 1 from other atoms.", "r²SCAN+rVV10": 1.37, "RPBE": -0.94, "rev-vdW-DF2": 1.08, "HSE06": 0.09}], "agreement": {"margin": 0.03, "all methods": {"on_each_member's_sign": {"agree": 1, "disagree": 2}, "on_each_pair's_order": {"agree": 3, "disagree": 0}}, "RPBE against r²SCAN+rVV10": {"on_each_member's_sign": {"agree": 1, "disagree": 2}, "on_each_pair's_order": {"agree": 3, "disagree": 0}, "mean_difference": -2.77, "mean_absolute_difference_as_percent_of_the_mean_size": 139.8, "mean_absolute_difference_in_changes_between_members_as_percent_of_their_mean_size": 50.0}, "rev-vdW-DF2 against r²SCAN+rVV10": {"on_each_member's_sign": {"agree": 3, "disagree": 0}, "on_each_pair's_order": {"agree": 3, "disagree": 0}, "mean_difference": -0.553, "mean_absolute_difference_as_percent_of_the_mean_size": 27.9, "mean_absolute_difference_in_changes_between_members_as_percent_of_their_mean_size": 21.6}, "HSE06 against r²SCAN+rVV10": {"on_each_member's_sign": {"agree": 2, "disagree": 1}, "on_each_pair's_order": {"agree": 3, "disagree": 0}, "mean_difference": -1.24, "mean_absolute_difference_as_percent_of_the_mean_size": 62.7, "mean_absolute_difference_in_changes_between_members_as_percent_of_their_mean_size": 22.6}}}, {"quantity": "the energy to take off H₂O(g), in eV", "methods_and_checks": ["r²SCAN+rVV10. Each value is one local removal from the lowest structure that a search found, with ligands from within 5 Å. What stays behind was only relaxed, so a value is an upper bound, and can jump by several eV between members with the atom that was within reach and how well its hole heals. All the methods share those structures, so their agreement doesn't make such a jump a trend in etching. None has been checked against a measurement. RPBE, rev-vdW-DF2 and HSE06 are single points on the r²SCAN+rVV10 structures and lattice, and of those only rev-vdW-DF2 has dispersion. The cell keeps the untreated lattice, so a modified layer can be strained. Energies have no zero-point, thermal or spin–orbit terms, and none is a barrier."], "members": [{"member": "F", "note": "Bonds cut: 2 Ge–O and 1 F–H. It had 1 of its 2 ligands, and took 1 from other atoms.", "r²SCAN+rVV10": 1.0, "RPBE": 0.4, "rev-vdW-DF2": 0.89, "HSE06": 0.81}, {"member": "Cl", "note": "Bonds cut: 2 Ge–O and 1 Cl–H. It had 1 of its 2 ligands, and took 1 from other atoms.", "r²SCAN+rVV10": 1.14, "RPBE": 0.81, "rev-vdW-DF2": 1.02, "HSE06": 0.94}, {"member": "Br", "note": "Bonds cut: 2 Ge–O and 1 O–H. It had 1 of its 2 ligands, and took 1 from other atoms.", "r²SCAN+rVV10": 1.3, "RPBE": 0.01, "rev-vdW-DF2": 0.98, "HSE06": 0.71}], "agreement": {"margin": 0.03, "all methods": {"on_each_member's_sign": {"agree": 2, "disagree": 0, "too_close_to_tell": 1}, "on_each_pair's_order": {"agree": 1, "disagree": 2}}, "RPBE against r²SCAN+rVV10": {"on_each_member's_sign": {"agree": 2, "disagree": 0, "too_close_to_tell": 1}, "on_each_pair's_order": {"agree": 1, "disagree": 2}, "mean_difference": -0.74, "mean_absolute_difference_as_percent_of_the_mean_size": 64.5, "mean_absolute_difference_in_changes_between_members_as_percent_of_their_mean_size": 320.0}, "rev-vdW-DF2 against r²SCAN+rVV10": {"on_each_member's_sign": {"agree": 3, "disagree": 0}, "on_each_pair's_order": {"agree": 2, "disagree": 1}, "mean_difference": -0.183, "mean_absolute_difference_as_percent_of_the_mean_size": 16.0, "mean_absolute_difference_in_changes_between_members_as_percent_of_their_mean_size": 70.0}, "HSE06 against r²SCAN+rVV10": {"on_each_member's_sign": {"agree": 3, "disagree": 0}, "on_each_pair's_order": {"agree": 1, "disagree": 2}, "mean_difference": -0.327, "mean_absolute_difference_as_percent_of_the_mean_size": 28.5, "mean_absolute_difference_in_changes_between_members_as_percent_of_their_mean_size": 133.3}}}]}